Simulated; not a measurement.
{"material": "Pnma SrCaSi(001) on Pnnm FeP₂(010)", "family": "junctions of semiconductors and insulators", "design": {"substrate": "FeP2", "film": "SrCaSi", "fit": 1}, "method": "One abrupt interface between two stoichiometric slabs in vacuum, at 0 K, with the film strained to the substrate. Indices are on the axes of each space group's standard setting. Each crystal was relaxed beforehand in r²SCAN+rVV10 in VASP. The learned potential PET-MAD ranked its faces and endings, and with D3 chose the arrangement, and but for magnetic metals and some other magnets set the film's thinning and inner displacements and each slab's far face, which DFT holds as they are. r²SCAN+rVV10 in our DFT code (PAW, 480 eV, dipole correction) relaxed up to 6 Å on each side of the interface, and the same atoms of each slab alone, for up to three pairs of endings. The values are those of the pair with the highest work of separation less the cost of its two cuts, which is the potential's less what the bare slabs gain in DFT. Band edges are those of the unstrained bulk crystals in HSE06, plus any spin–orbit shift from r²SCAN in VASP, lined up by the atoms' potentials in each slab's middle, and followed to the interface along any field there.", "check_against_measurements": {"summary": "The valence offsets were compared with published measurements on 103 pairs, whatever face was measured, and the conduction offsets on 40, many of them derived from measured gaps. They were 0.91 and 0.93 eV off (root mean square). Half of the valence offsets were within 0.38 eV, but 19 missed by over 1 eV, and the worst by 3.9 eV. Sorted afterwards, those with a face that is said to be made neutral by a partly filled plane, or with a warning of a field, did no better than predicting no change, and those with a gap of over 6 eV were about 1.2 eV off. The work and the dipole are unchecked. About a fifth of the library was added after this comparison: most of its magnets, ordered alloys and semimetals, every crystal of over 24 atoms, and those with Pr, Nd or a noble gas.", "properties": {"valence offset": {"bar": "missed, with a mean error in a change of 0.92 eV, against a bar of 0.35 and 1.76 for predicting no change", "least_change_taken_as_resolved": "0.95 eV"}, "conduction offset": {"bar": "missed, with a mean error in a change of 0.70 eV, against a bar of 0.35 and 1.42 for predicting no change", "least_change_taken_as_resolved": "0.95 eV"}}}, "warnings": ["Nothing tests how far the two crystals would react in time, or whether this interface could be grown. Other faces, endings or oxygen contents can give very different values."], "caution": "Some of these results are doubtful; see the notes after them.", "substrate": {"formula": "FeP2", "space_group": "Pnnm", "lattice_lengths_A": [4.918, 5.621, 2.711], "face": "(010)", "cells_in_the_ending": 1, "outer_planes_before_relaxing": "P, Fe at 0.7 Å, P at 1.5 Å, P at 2.8 Å", "on_the_relaxed_bare_face": "each element's outermost atom lies at a depth of 0.0 Å for P and 0.9 Å for Fe", "hse06_gap_eV": 1.61, "r2scan_rvv10_gap_without_spin_orbit_coupling_eV": 0.68, "spin_orbit_coupling_included": false, "bare_ionisation_energy_eV": 6.5, "bare_electron_affinity_eV": 4.88}, "film": {"formula": "SrCaSi", "space_group": "Pnma", "lattice_lengths_A": [8.066, 4.911, 9.105], "face": "(001)", "cells_in_the_ending": 1, "outer_planes_before_relaxing": "Sr, CaSi at 0.8 Å, CaSi at 2.5 Å", "on_the_relaxed_bare_face": "each element's outermost atom lies at a depth of 0.0 Å for Sr, 0.8 Å for Si and 0.8 Å for Ca", "note": "The lattice lengths are the unstrained crystal's, and the bare levels the strained film's.", "hse06_gap_eV": 0.84, "r2scan_rvv10_gap_without_spin_orbit_coupling_eV": 0.67, "spin_orbit_coupling_included": true, "bare_ionisation_energy_eV": 2.76, "bare_electron_affinity_eV": 1.92}, "fit": "1 cell of SrCaSi(001) on 3 of FeP₂(010), with [010] along [100], in 40.0 Å² and 102 atoms; the film is strained by +0.8% and +0.1% in the plane and −0.2% along its normal", "values": {"valence_offset_eV": 0.68, "conduction_offset_eV": -0.09, "work_of_separation_J_per_m2": 1.64, "shortest_distance_across_A": 2.32, "interface_dipole_eV": -3.06, "alignment": "between types I and II, as the two conduction edges are nearly level"}, "standard_errors": {}, "definitions": {"valence_offset_eV": "The film's valence edge less the substrate's.", "conduction_offset_eV": "The film's conduction edge less the substrate's.", "work_of_separation_J_per_m2": "The energy to part the interface into two relaxed slabs, with the film still strained.", "shortest_distance_across_A": "The shortest distance between an atom of the substrate and one of the film.", "interface_dipole_eV": "How far joining raises the film's levels against the substrate's, from where a common vacuum level puts them."}, "search": ["the learned potential PET-MAD, with D3's dispersion, relaxed 32 placings, and has a work of separation of 1.88 J/m² for this one", "FeP₂ ends, before relaxing and in one cell of its face, in P, Fe at 0.7 Å, P at 1.5 Å, P at 2.8 Å", "SrCaSi ends, before relaxing and in one cell of its face, in Sr, CaSi at 0.8 Å, CaSi at 2.5 Å"], "other_endings": [], "bonding": "shortest distance across 2.32 Å (Si–P, the film's atom first); contacts within 1.17 times their covalent radii and 0.7 Å of both atoms' shortest: Si–P 2.5 per nm² at 2.32 Å, Ca–P 5.0 per nm² at 2.73–3.03 Å, Sr–Fe 2.5 per nm² at 2.84 Å, Sr–P 7.5 per nm² at 3.14–3.44 Å", "structure": {"cell_A": [[0.0, 4.918, 0.0], [-8.132, 0.0, 0.0], [0.0, 0.0, 57.6]], "symbols": "P Fe P P Fe P P Fe P P Fe P P Fe P P Fe P P Fe P P Fe P P Fe P P Fe P P Fe P P Fe P P Fe P P Fe P P Fe P P Fe P P Fe P P Fe P P Fe P P Fe P P Fe P P Fe P P Fe P P Fe P Sr Si Ca Ca Si Sr Sr Si Ca Ca Si Sr Sr Si Ca Ca Si Sr Sr Si Ca Ca Si Sr Sr Si Ca Ca Si Sr", "substrate_atoms": 72, "positions_from_the_learned_potential_A": [[-5.42, 4.11, 6.76], [-4.07, 2.54, 7.59], [-5.42, 0.9, 8.2], [-4.07, 3.31, 9.58], [-5.42, 0.01, 10.29], [-4.07, 1.61, 11.02], [-5.42, 4.08, 12.35], [-4.07, 2.46, 13.08], [-5.42, 0.84, 13.82], [-4.07, 3.3, 15.16], [-5.42, 0.0, 15.89], [-4.07, 1.62, 16.63], [-5.42, 4.08, 17.97], [-4.07, 2.46, 18.7], [-5.42, 0.84, 19.44], [-4.07, 3.3, 20.78], [-5.42, 0.0, 21.51], [-4.07, 1.62, 22.25], [-5.43, 4.06, 23.57], [-4.07, 2.46, 24.29], [-5.42, 0.85, 25.01], [-4.06, 3.36, 26.34], [-5.4, 0.06, 27.0], [-4.05, 1.66, 27.76], [-2.71, 4.11, 6.76], [-1.36, 2.54, 7.59], [-2.71, 0.9, 8.2], [-1.36, 3.31, 9.58], [-2.71, 0.01, 10.29], [-1.35, 1.61, 11.02], [-2.71, 4.08, 12.35], [-1.36, 2.46, 13.08], [-2.71, 0.84, 13.82], [-1.36, 3.3, 15.16], [-2.71, 0.0, 15.89], [-1.36, 1.62, 16.63], [-2.71, 4.08, 17.97], [-1.36, 2.46, 18.7], [-2.71, 0.84, 19.44], [-1.36, 3.3, 20.78], [-2.71, 0.0, 21.51], [-1.36, 1.62, 22.25], [-2.71, 4.06, 23.56], [-1.35, 2.46, 24.31], [-2.71, 0.85, 24.98], [-1.35, 3.35, 26.39], [-2.71, 0.07, 26.98], [-1.41, 1.62, 27.9], [-8.13, 4.11, 6.76], [-6.78, 2.54, 7.59], [-8.13, 0.9, 8.2], [-6.78, 3.31, 9.58], [-8.13, 0.01, 10.29], [-6.78, 1.61, 11.02], [0.0, 4.08, 12.35], [-6.78, 2.46, 13.08], [0.0, 0.84, 13.82], [-6.78, 3.3, 15.16], [0.0, 0.0, 15.89], [-6.78, 1.62, 16.63], [0.0, 4.08, 17.97], [-6.78, 2.46, 18.7], [0.0, 0.84, 19.44], [-6.78, 3.3, 20.78], [0.0, 0.0, 21.51], [-6.78, 1.62, 22.25], [-8.13, 4.06, 23.57], [-6.78, 2.45, 24.34], [-0.0, 0.84, 25.0], [-6.78, 3.34, 26.47], [-0.0, 0.08, 27.0], [-6.73, 1.55, 27.97], [-0.6, 1.67, 50.84], [-2.37, 4.13, 50.04], [-5.34, 4.13, 50.03], [-3.22, 1.67, 48.58], [-6.28, 1.67, 48.43], [-0.39, 4.13, 47.65], [-4.47, 4.13, 46.37], [-2.17, 1.68, 45.7], [-7.21, 1.67, 45.41], [-1.48, 4.14, 44.07], [-6.52, 4.13, 43.78], [-4.18, 1.68, 43.11], [-0.11, 1.68, 41.82], [-2.46, 4.13, 41.16], [-5.55, 4.14, 40.87], [-3.15, 1.67, 39.52], [-6.24, 1.68, 39.23], [-0.45, 4.12, 38.57], [-4.52, 4.13, 37.28], [-2.17, 1.68, 36.61], [-7.21, 1.67, 36.32], [-1.48, 4.14, 34.98], [-6.52, 4.13, 34.69], [-4.17, 1.68, 34.04], [-0.2, 1.67, 32.78], [-2.5, 4.14, 32.12], [-5.5, 4.15, 31.73], [-3.19, 1.68, 30.37], [-6.46, 1.7, 30.28], [-0.37, 4.03, 29.59]], "relaxed_positions_A": [[-5.42, 4.11, 6.76], [-4.07, 2.54, 7.59], [-5.42, 0.9, 8.2], [-4.07, 3.31, 9.58], [-5.42, 0.01, 10.29], [-4.07, 1.61, 11.02], [-5.42, 4.08, 12.35], [-4.07, 2.46, 13.08], [-5.42, 0.84, 13.82], [-4.07, 3.3, 15.16], [-5.42, 0.0, 15.89], [-4.07, 1.62, 16.63], [-5.42, 4.08, 17.97], [-4.07, 2.46, 18.7], [-5.42, 0.84, 19.44], [-4.07, 3.3, 20.78], [-5.42, 0.0, 21.51], [-4.07, 1.62, 22.25], [-5.43, 4.06, 23.59], [-4.07, 2.46, 24.31], [-5.42, 0.84, 25.05], [-4.06, 3.32, 26.38], [-5.41, 0.05, 27.04], [-4.04, 1.63, 27.83], [-2.71, 4.11, 6.76], [-1.36, 2.54, 7.59], [-2.71, 0.9, 8.2], [-1.36, 3.31, 9.58], [-2.71, 0.01, 10.29], [-1.35, 1.61, 11.02], [-2.71, 4.08, 12.35], [-1.36, 2.46, 13.08], [-2.71, 0.84, 13.82], [-1.36, 3.3, 15.16], [-2.71, 0.0, 15.89], [-1.36, 1.62, 16.63], [-2.71, 4.08, 17.97], [-1.36, 2.46, 18.7], [-2.71, 0.84, 19.44], [-1.36, 3.3, 20.78], [-2.71, 0.0, 21.51], [-1.36, 1.62, 22.25], [-2.71, 4.06, 23.57], [-1.35, 2.45, 24.33], [-2.71, 0.84, 25.02], [-1.35, 3.33, 26.42], [-2.72, 0.04, 27.0], [-1.42, 1.57, 27.95], [-8.13, 4.11, 6.76], [-6.78, 2.54, 7.59], [-8.13, 0.9, 8.2], [-6.78, 3.31, 9.58], [-8.13, 0.01, 10.29], [-6.78, 1.61, 11.02], [0.0, 4.08, 12.35], [-6.78, 2.46, 13.08], [0.0, 0.84, 13.82], [-6.78, 3.3, 15.16], [0.0, 0.0, 15.89], [-6.78, 1.62, 16.63], [0.0, 4.08, 17.97], [-6.78, 2.46, 18.7], [0.0, 0.84, 19.44], [-6.78, 3.3, 20.78], [0.0, 0.0, 21.51], [-6.78, 1.62, 22.25], [-8.13, 4.06, 23.58], [-6.78, 2.44, 24.35], [-0.0, 0.84, 25.03], [-6.79, 3.33, 26.48], [0.0, 0.07, 27.02], [-6.74, 1.52, 28.0], [-0.56, 1.63, 50.88], [-2.34, 4.09, 50.07], [-5.3, 4.09, 50.07], [-3.19, 1.63, 48.62], [-6.25, 1.63, 48.46], [-0.35, 4.09, 47.69], [-4.44, 4.09, 46.4], [-2.14, 1.64, 45.74], [-7.18, 1.63, 45.45], [-1.45, 4.1, 44.1], [-6.49, 4.09, 43.81], [-4.15, 1.64, 43.15], [-0.08, 1.64, 41.86], [-2.43, 4.09, 41.19], [-5.52, 4.1, 40.91], [-3.12, 1.63, 39.56], [-6.2, 1.64, 39.27], [-0.42, 4.08, 38.6], [-4.49, 4.09, 37.31], [-2.14, 1.64, 36.65], [-7.18, 1.63, 36.36], [-1.45, 4.1, 35.01], [-6.49, 4.09, 34.72], [-4.13, 1.64, 34.09], [-0.19, 1.63, 32.82], [-2.5, 4.08, 32.18], [-5.49, 4.09, 31.75], [-3.17, 1.62, 30.42], [-6.48, 1.63, 30.3], [-0.38, 3.99, 29.65]], "largest_force_eV_per_A": 0.013}, "notes_on_the_results": {"warnings": ["Alone, the slab of FeP₂ has states deep in its gap, as a face that isn't fully reconstructed does. Its bare levels, the dipole and the work may therefore be far from a real surface's, and so may the line-up where the crystals hardly bond.", "The joined cell has next to no gap in r²SCAN, so the offsets depend on how the states there are filled."]}, "run_times": ["structure search with the learned potential PET-MAD and D3 (102 atoms): 196 s on 16 vCPUs (AMD EPYC).", "r²SCAN+rVV10 potentials and edges of a bulk crystal in our DFT code, 2 runs (6 to 12 atoms): 6 to 7 s each on 16 vCPUs (AMD EPYC).", "HSE06 band edges of a bulk crystal in our DFT code, 2 runs (6 to 12 atoms): 6 to 9 s each on 16 vCPUs (AMD EPYC).", "r²SCAN+rVV10 relaxation of a slab in our DFT code, 3 runs (30 to 102 atoms): 44 to 662 s each on 16 vCPUs (Intel Xeon).", "r²SCAN+rVV10 single point of a slab in our DFT code, 3 runs (30 to 102 atoms): 36 to 200 s each on 16 vCPUs (Intel Xeon)."]}